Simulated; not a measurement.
{"formula": "LuCu6O8Br", "space_group": "Fm-3m", "property": "Bader charges", "method": {"name": "r²SCAN, with Bader's analysis of the density", "program": "our DFT code", "known_error": "In our tests on over 100 crystals, our DFT code's and VASP's mean charges of an element differed by 0.01 e in the median, and by about 0.3 e at most, in perchlorates, where our DFT code's match a calculation with all the electrons."}, "notes": ["A Bader charge is not an oxidation state: in a salt it's usually smaller, and in an alloy it also counts how the atoms share the space.", "Our own script averages the atoms' charges, and gives any maximum of the density on a bond between two like atoms of a non-metal or metalloid to those atoms.", "Electrons between the atoms, as in an electride, count as an atom's unless the density has a maximum there.", "The remaining notes are on the crystal's structure and ground state.", "Without a U, r²SCAN can turn an insulating oxide or halide with moments into a metal.", "r²SCAN can give a metal moments that are too large, or that the real one lacks, and can choose the wrong order."], "caution": "The crystal's structure or ground state is in some doubt; see the notes after the results.", "structure": {"cell": {"a": 9.16}, "sites": [["Lu", "4a", 0, 0, 0], ["Cu", "24d", 0, 0.25, 0.25], ["Br", "4b", 0.5, 0.5, 0.5], ["O", "32f", 0.1434, 0.1434, 0.1434]], "relaxed_in": "r²SCAN", "starting_structure": "a guess, made by putting other elements into another crystal's structure, and relaxing or resizing it with learned potentials"}, "values": {"mean_charges_e": {"Lu": 2.24, "Cu": 1.2, "Br": -0.7, "O": -1.09}, "mean_basin_volumes_Å3": {"Lu": 10.9, "Cu": 10.3, "Br": 31.0, "O": 11.1}}, "ground_state": {"method": "r²SCAN", "program": "our DFT code", "energy_above_hull_meV_per_atom": 0, "magnetic_order": "ferrimagnetic"}, "notes_on_the_results": {"notes": ["The remaining notes are on the crystal's structure and ground state.", "In its magnetic order, a distortion strains the crystal by up to 0.3% and shifts atoms by up to 0.03 Å, which is averaged out in the structure that is given."]}, "run_times": {"this_property": ["Our DFT code, r²SCAN single point with Bader charges (16 atoms, 8×8×8 k-mesh, spin-polarised): 67 s on 16 vCPUs (Intel Xeon)."]}}